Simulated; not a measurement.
{"material": "Im-3m Ra(100) on I4₁/a CaZnF₄(001)", "family": "metals on semiconductors and insulators", "design": {"substrate": "CaZnF4", "film": "Ra", "fit": 1}, "method": "One abrupt interface between two stoichiometric slabs in vacuum, at 0 K, with the film strained to the substrate. Indices are on the axes of each space group's standard setting. Each crystal was relaxed beforehand in r²SCAN+rVV10 in VASP. The learned potential PET-MAD ranked its faces and endings, and with D3 chose the arrangement, and but for magnetic metals and some other magnets set the film's thinning and inner displacements and each slab's far face, which DFT holds as they are. r²SCAN+rVV10 in our DFT code (PAW, 480 eV, dipole correction) relaxed up to 6 Å on each side of the interface, and the same atoms of each slab alone, for up to three pairs of endings. The values are those of the pair with the highest work of separation less the cost of its two cuts, which is the potential's less what the bare slabs gain in DFT. Band edges are those of the unstrained bulk crystals in HSE06, plus any spin–orbit shift from r²SCAN in VASP, lined up by the atoms' potentials in each slab's middle, and followed to the interface along any field there.", "check_against_measurements": {"summary": "The barriers were compared with published measurements on 249 pairs, whatever face was measured and with a pair's two barriers related by its measured gap, and were 0.45 eV off for electrons and 0.53 for holes (root mean square), with the largest misses on wide gaps. Their differences between two substrates under one metal beat predicting none, though for electrons only narrowly without the gaps of over 5 eV, but those between two metals on one substrate didn't: they were 0.44 eV off against 0.38, though 70% of those measured at 0.2 eV or more had the right sign. The works were compared with those of 62 pairs, mostly from liquid drops on ceramics or glass and then raised by 28% (the median by which the solid metals' calculated surface energies exceed their liquids' measured surface tensions), and were 0.76 J/m² too high on average, most of all on nitrides, SiC and diamond, and their differences were worse than predicting none (1.04 against 0.54 J/m²). The dipole is unchecked. Where two metals' barriers were calculated to differ by 0.65 eV or more, the measured difference was typically a third of that, so a ranking of metals is the calculation's, and may not hold in real contacts. The 25 electron barriers that were calculated at 0.6 eV or less, with 1.5 eV or more for holes, were 0.5 eV too low on average. About a fifth of the library was added after this comparison: most of its magnets, ordered alloys and semimetals, every crystal of over 24 atoms, and those with Pr, Nd or a noble gas. Eleven electron barriers with those metals, seven of them Cr's, were then 0.77 eV off, or 0.43 without Cr on BN, which was 2.2 eV too low. Three more were stopped unfinished.", "properties": {"electron barrier": {"bar": "missed, with an error in a change of substrate of 0.63 eV, against a bar of 0.40 and 1.31 for predicting no change", "least_change_taken_as_resolved": "0.65 eV"}, "hole barrier": {"bar": "missed, with an error in a change of substrate of 0.80 eV, against a bar of 0.40 and 1.71 for predicting no change", "least_change_taken_as_resolved": "0.8 eV"}}, "failed": {"a barrier's change between two metals on one substrate": "an error of 0.44 eV, against a bar of 0.40 and 0.38 for predicting no change", "work of separation": "an error in a change of 1.04 J/m², against a bar of 0.45 and 0.54 for predicting no change"}}, "known_limit": "Against measurements of liquid metals on crystals with a gap, this method's works of separation did worse than predicting no change. They are those of ideal, clean faces, and can be many times the measured ones, above all on diamond, SiC and nitrides. Our DFT code often warns that a k-mesh, which is shifted off Γ, lacks the crystal's symmetry. For 107 bulk crystals with that warning, the HSE06 gaps were within 0.1 eV of VASP's. Its effect on the slabs is untested.", "warnings": ["Nothing tests how far the two crystals would react in time, or whether this interface could be grown. Other faces, endings or oxygen contents can give very different values."], "caution": "Some of these results are doubtful; see the notes after them.", "substrate": {"formula": "CaZnF4", "space_group": "I4_1/a", "lattice_lengths_A": [5.239, 5.239, 10.921], "face": "(001)", "cells_in_the_ending": 1, "outer_planes_before_relaxing": "F₂, CaZn at 1.0 Å, F₂ at 2.0 Å, F₂ at 2.7 Å", "on_the_relaxed_bare_face": "each element's outermost atom lies at a depth of 0.0 Å for F, 0.8 Å for Zn and 1.0 Å for Ca", "hse06_gap_eV": 7.82, "r2scan_rvv10_gap_without_spin_orbit_coupling_eV": 6.02, "spin_orbit_coupling_included": true, "bare_ionisation_energy_eV": 10.38, "bare_electron_affinity_eV": 2.56}, "film": {"formula": "Ra", "space_group": "Im-3m", "lattice_lengths_A": [5.197, 5.197, 5.197], "face": "(100)", "cells_in_the_ending": 1, "outer_planes_before_relaxing": "Ra, Ra at 2.6 Å", "note": "The lattice lengths are the unstrained crystal's, and the bare levels the strained film's.", "bare_work_function_eV": 2.38}, "fit": "1 cell of Ra(100) on 1 of CaZnF₄(001), with [010] along [100], in 27.5 Å² and 47 atoms; the film is strained by +0.8% and +0.8% in the plane and +0.2% along its normal", "values": {"electron_barrier_eV": 0.62, "hole_barrier_eV": 7.2, "work_of_separation_J_per_m2": 0.65, "shortest_distance_across_A": 2.61, "interface_dipole_eV": -0.8}, "standard_errors": {"electron_barrier_eV": 0.2, "hole_barrier_eV": 0.2, "interface_dipole_eV": 0.2}, "definitions": {"electron_barrier_eV": "The substrate's conduction edge less the Fermi level.", "hole_barrier_eV": "The Fermi level less the substrate's valence edge.", "work_of_separation_J_per_m2": "The energy to part the interface into two relaxed slabs, with the film still strained.", "shortest_distance_across_A": "The shortest distance between an atom of the substrate and one of the film.", "interface_dipole_eV": "How far joining raises the film's levels against the substrate's, from where a common vacuum level puts them.", "standard_errors": "Rough allowances for tied endings, a field in a slab, charge in r²SCAN's bands or a semimetal's gap on the k-mesh. They aren't statistical, and leave out the method's own error."}, "search": ["the learned potential PET-MAD, with D3's dispersion, relaxed 32 placings, and has a work of separation of 0.85 J/m² for this one", "CaZnF₄ ends, before relaxing and in one cell of its face, in F₂, CaZn at 1.0 Å, F₂ at 2.0 Å, F₂ at 2.7 Å"], "other_endings": [], "bonding": "shortest distance across 2.61 Å (Ra–F, the film's atom first); contacts within 1.17 times their covalent radii and 0.7 Å of both atoms' shortest: Ra–F 7.3 per nm² at 2.61–2.62 Å", "structure": {"cell_A": [[5.239, 0.0, 0.0], [0.0, 5.239, 0.0], [0.0, 0.0, 44.8]], "symbols": "F F Ca Zn F F F F Ca Zn F F F F Ca Zn F F F F Ca Zn F F F F Ca Zn F F F F Ca Zn F F F F Ca Zn F F Ra Ra Ra Ra Ra", "substrate_atoms": 42, "positions_from_the_learned_potential_A": [[4.13, 3.94, 6.7], [1.11, 1.3, 6.7], [2.62, 2.62, 7.71], [5.24, 0.0, 7.51], [3.88, 0.94, 8.55], [1.35, 4.3, 8.55], [1.39, 1.71, 9.46], [3.85, 3.54, 9.46], [2.62, 0.0, 10.36], [5.24, 2.62, 10.42], [0.95, 4.0, 11.37], [4.29, 1.24, 11.37], [1.66, 1.27, 12.14], [3.57, 3.97, 12.14], [0.0, 0.0, 13.14], [2.62, 2.62, 13.14], [1.27, 3.57, 14.13], [3.97, 1.66, 14.13], [3.97, 4.28, 14.87], [1.27, 0.95, 14.87], [0.0, 2.62, 15.87], [2.62, 0.0, 15.87], [3.57, 1.35, 16.86], [1.66, 3.89, 16.86], [4.28, 3.89, 17.6], [0.95, 1.35, 17.6], [2.62, 2.62, 18.6], [0.0, 0.0, 18.6], [3.89, 0.95, 19.59], [1.35, 4.28, 19.59], [1.4, 1.65, 20.42], [3.82, 3.58, 20.41], [2.62, 5.24, 21.31], [5.23, 2.61, 21.2], [0.92, 3.94, 22.29], [4.26, 1.37, 22.39], [1.73, 1.16, 23.25], [3.51, 4.08, 23.24], [0.03, 5.2, 23.99], [2.74, 2.55, 24.05], [1.25, 3.48, 25.01], [4.09, 1.64, 25.14], [0.34, 2.57, 38.1], [2.95, 5.19, 35.16], [0.33, 2.55, 32.46], [2.95, 5.18, 29.97], [0.3, 2.56, 27.43]], "relaxed_positions_A": [[4.13, 3.94, 6.7], [1.11, 1.3, 6.7], [2.62, 2.62, 7.71], [5.24, 0.0, 7.51], [3.88, 0.94, 8.55], [1.35, 4.3, 8.55], [1.39, 1.71, 9.46], [3.85, 3.54, 9.46], [2.62, 0.0, 10.36], [5.24, 2.62, 10.42], [0.95, 4.0, 11.37], [4.29, 1.24, 11.37], [1.66, 1.27, 12.14], [3.57, 3.97, 12.14], [0.0, 0.0, 13.14], [2.62, 2.62, 13.14], [1.27, 3.57, 14.13], [3.97, 1.66, 14.13], [3.97, 4.28, 14.87], [1.27, 0.95, 14.87], [0.0, 2.62, 15.87], [2.62, 0.0, 15.87], [3.57, 1.35, 16.86], [1.66, 3.89, 16.86], [4.28, 3.89, 17.6], [0.95, 1.35, 17.6], [2.62, 2.62, 18.6], [0.0, 0.0, 18.6], [3.89, 0.95, 19.59], [1.35, 4.28, 19.59], [1.4, 1.65, 20.36], [3.85, 3.59, 20.36], [2.64, 5.24, 21.4], [5.25, 2.62, 21.23], [0.91, 3.99, 22.22], [4.39, 1.21, 22.21], [1.82, 1.26, 23.3], [3.49, 3.94, 23.28], [0.03, 5.22, 23.87], [2.67, 2.6, 24.53], [1.06, 3.72, 25.13], [4.32, 1.54, 25.11], [0.18, 2.59, 38.28], [2.79, 5.21, 35.35], [0.17, 2.57, 32.64], [2.77, 5.19, 30.17], [0.11, 2.59, 27.28]], "largest_force_eV_per_A": 0.079}, "notes_on_the_results": {"warnings": ["The Fermi level has reached r²SCAN's own conduction band, whose carriers hold it back, so the barriers are less sure. The edges are read just behind the relaxed atoms."]}, "run_times": ["structure search with the learned potential PET-MAD and D3 (47 atoms): 143 s on 16 vCPUs (AMD EPYC).", "r²SCAN+rVV10 potentials and edges of a bulk crystal in our DFT code (12 atoms): 9 s on 16 vCPUs (AMD EPYC).", "HSE06 band edges of a bulk crystal in our DFT code (12 atoms): 11 s on 16 vCPUs (AMD EPYC).", "r²SCAN+rVV10 relaxation of a slab in our DFT code, 2 runs (5 to 47 atoms): 71 to 477 s each on 16 vCPUs (Intel Xeon).", "r²SCAN+rVV10 single point of a slab in our DFT code, 2 runs (5 to 47 atoms): 20 to 382 s each on 16 vCPUs (Intel Xeon).", "r²SCAN+rVV10 relaxation of a slab in our DFT code (42 atoms): 35 s on 16 vCPUs (Intel Xeon).", "r²SCAN+rVV10 single point of a slab in our DFT code (42 atoms): 51 s on 16 vCPUs (Intel Xeon)."]}